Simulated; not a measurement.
{"formula": "Ba4ZrSe6", "space_group": "R-3c", "property": "lattice thermal conductivity", "of": {"temperature_K": 300}, "method": {"name": "the phonons' Boltzmann equation with three-phonon, four-phonon and isotope scattering, and wave-like tunnelling between branches, on forces from r²SCAN+rVV10", "program": "The DFT code, phono3py 4.13 and FourPhonon 1.3, with our own scripts for the force constants", "known_error": "In our test of r²SCAN near 300 K on 44 crystals that are bonded in three dimensions, it lay typically 13% above single crystals' measured values and 50% above polycrystals', and one in ten was off by a factor of 2."}, "notes": ["The crystal is taken as perfectly ordered, and any mixing of its elements on one kind of site, as in a solid solution, would usually lower the conductivity, and greatly if their masses differ widely.", "The conductivity is a mean over directions, for the perfect lattice as it is at 0 K, whether or not that survives to this temperature.", "The force constants were fitted to the forces in 64 randomly displaced supercells, with Born charges found by perturbation theory with r²SCAN.", "The strongest bonds set the cubic forces' share, which says little of a loosely held atom.", "The carriers' medians are weighted by the heat that each mode carries, and that of the free path needn't be the product of the other two. These medians follow whichever modes still carry the heat, so more scattering can raise them.", "Branches are counted from the lowest at each wavevector.", "The phonons' mesh has 375 wavevectors, and a listed mode's share of the heat is that of all its equivalent wavevectors together. The modes nearest Γ also stand for the longer waves that the mesh misses, so their shares, and those of the lowest frequencies, depend on the mesh.", "Tunnelling between branches is in the conductivity, and is left out of the shares of the heat and of the medians.", "An element's sites are numbered in the order in which the structure lists them.", "Wavevectors q are in the reciprocal axes of the conventional cell.", "The remaining notes are on the crystal's structure and ground state.", "The gap in r²SCAN+rVV10 is typically 20 to 30% too narrow, by our tests."], "values": {"conductivity_W_per_m_K": 1.2, "conductivity_by_axis_W_per_m_K": {"a": 1.1, "b": 1.1, "c": 1.5}, "isotopically_pure_conductivity_W_per_m_K": 1.2, "conductivity_in_100_nm_grains_W_per_m_K": 0.99, "conductivity_by_axis_within_one_100_nm_grain_W_per_m_K": {"a": 0.88, "b": 0.88, "c": 1.2}, "frequency_below_which_heat_is_carried_in_100_nm_grains_cm-1": {"50%": 41, "90%": 126}, "percent_of_heat_by_the_lowest_three_branches_in_100_nm_grains": 48, "lattice_thermal_diffusivity_mm2_per_s": 0.97, "isochoric_heat_capacity_MJ_per_m3_K": 1.28, "heat_carriers": {"median_free_path_nm": 20, "median_speed_km_per_s": 1.9, "median_lifetime_ps": 9.3, "percent_of_heat_capacity_that_carries_half_the_heat": 0.92}, "frequency_below_which_heat_is_carried_cm-1": {"50%": 36, "90%": 111}, "percent_of_heat_by_frequency_cm-1": {"0 to 20": 18, "20 to 40": 36, "40 to 60": 21, "60 to 80": 7, "80 to 100": 5, "100 to 120": 4, "120 to 140": 2, "140 to 160": 2, "160 to 180": 2, "over 180": 3}, "percent_of_heat_by_branch": {"1": 17, "2": 21, "3": 19, "4": 10, "5": 6, "6": 1, "7 to 66": 26}, "modes_that_carry_the_most_heat": [{"branch": 3, "at": "q = (1/5, 0, 0)", "equivalent_wavevectors": 6, "frequency_cm-1": 22, "speed_km_per_s": 3.5, "lifetime_ps": 28, "percent_of_heat": 6.2}, {"branch": 3, "at": "q = (1/5, 0, 1/5)", "equivalent_wavevectors": 6, "frequency_cm-1": 29, "speed_km_per_s": 3.7, "lifetime_ps": 18, "percent_of_heat": 3.5}, {"branch": 3, "at": "q = (0, 0, 1/5)", "equivalent_wavevectors": 2, "frequency_cm-1": 18, "speed_km_per_s": 4.1, "lifetime_ps": 43, "percent_of_heat": 3.0}, {"branch": 2, "at": "q = (1/5, 0, 0)", "equivalent_wavevectors": 6, "frequency_cm-1": 14, "speed_km_per_s": 2.2, "lifetime_ps": 32, "percent_of_heat": 3.0}, {"branch": 3, "at": "q = (0, 1/5, 1/5)", "equivalent_wavevectors": 6, "frequency_cm-1": 28, "speed_km_per_s": 3.7, "lifetime_ps": 15, "percent_of_heat": 2.9}, {"branch": 1, "at": "q = (1/5, 0, 0)", "equivalent_wavevectors": 6, "frequency_cm-1": 12, "speed_km_per_s": 1.9, "lifetime_ps": 37, "percent_of_heat": 2.5}, {"branch": 4, "at": "q = (1/5, 1/5, 1/5)", "equivalent_wavevectors": 12, "frequency_cm-1": 41, "speed_km_per_s": 3.2, "lifetime_ps": 9.1, "percent_of_heat": 2.2}, {"branch": 2, "at": "q = (0, 1/5, 1/5)", "equivalent_wavevectors": 6, "frequency_cm-1": 17, "speed_km_per_s": 2.1, "lifetime_ps": 32, "percent_of_heat": 2.0}], "heat_capacity_weighted_anharmonic_linewidth_percent_of_frequency": 1.9, "cubic_forces_at_classical_thermal_displacements_percent_of_harmonic": 18, "four_phonon_percent_of_heat_carrying_phonons_scattering": 5, "tunnelling_percent_of_conductivity": 15}, "structure": {"cell": {"a": 12.453, "c": 15.517}, "sites": [["Ba", "6a", 0, 0, 0.25], ["Ba", "18e", 0.3748, 0, 0.25], ["Zr", "6b", 0, 0, 0], ["Se", "36f", 0.0282, 0.1907, 0.3985]], "relaxed_in": "r²SCAN+rVV10", "starting_structure": "a guess, made by putting other elements into another crystal's structure, and relaxing or resizing it with learned potentials"}, "ground_state": {"method": "r²SCAN+rVV10", "program": "dft", "energy_above_hull_meV_per_atom": 0, "magnetic_order": "none"}, "notes_on_the_results": {"notes": ["The conductivity would be 5% higher without four-phonon scattering, and unchanged in the relaxation-time approximation.", "Our own correction for the longest sound waves, which phono3py's mesh samples poorly, gives 11% of the conductivity.", "The grains' walls are taken to scatter every phonon. The conductivity in grains includes 0.19 W/(m K) of tunnelling, which was calculated again with the walls' scattering added to the modes' widths. The values by axis within one grain include tunnelling.", "Tunnelling isn't calculated again for the mean values without four-phonon scattering and with one isotope of each element, but is held at 0.19 W/(m K).", "By the fitted force constants, the lowest optical mode at Γ is 37 cm⁻¹, with 66% of its kinetic energy on Ba (45% on Ba1 and 21% on Ba2) and 34% on Se; and the lowest mode of the waves that double the cell, at q = (1/2, 0, 1/2), is 35 cm⁻¹, moving the atoms mostly perpendicular to c, with 58% of its kinetic energy on Ba (33% on Ba2 and 25% on Ba1) and 37% on Se. Under 40 cm⁻¹ the fit can be off by tens of cm⁻¹, and can hide a weak instability. A mode can be low because its atoms are heavy, so these shares needn't show which atom is held most loosely.", "A separate calculation of its harmonic spectrum, by frozen waves, found no imaginary mode at its own wavevectors."]}, "run_times": {"this_property": ["Drawing of randomly displaced supercells: 2 s on 4 vCPUs (AMD EPYC).", "r²SCAN+rVV10 single point, 68 runs: from 14 s (66 atoms, 4 k-points) to 83 s (110 atoms, 2×2×2 k-mesh) on 16 vCPUs, summing to 39 min.", "r²SCAN DFPT permittivity and Born charges with their ground state (22 atoms, 3×3×3 k-mesh, further k-points of its own for the field's response): 30 s on 16 vCPUs (AMD EPYC).", "phono3py and FourPhonon, phonon Boltzmann transport with three-phonon scattering and randomly sampled four-phonon processes, after a fit of force constants to given forces (22 atoms, 375 three-phonon q-points): 6.8 min on 16 vCPUs (AMD EPYC).", "Together these used 12 vCPU-hours."]}}